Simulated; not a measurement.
{"formula": "K3PS3", "space_group": "P2_13", "property": "effective masses", "method": {"name": "r²SCAN+rVV10 without spin–orbit coupling or phonons, as the bare bands' conductivity masses, averaged over each edge's carriers at 300 K", "program": "The DFT code and BoltzTraP2 26.3.1"}, "notes": ["The distance to the next band is the least at one k-point, among the states within 0.1 eV of the edge.", "Coordinates of k are in the reciprocal axes of the conventional cell.", "The remaining notes are on the crystal's structure and ground state.", "The gap in r²SCAN+rVV10 is typically 20 to 30% too narrow, by our tests."], "caution": "Some of these results are doubtful; see the notes after them.", "structure": {"cell": {"a": 9.244}, "sites": [["K", "4a", 0.0757, 0.0757, 0.0757], ["K", "4a", 0.3117, 0.3117, 0.3117], ["K", "4a", 0.8093, 0.8093, 0.8093], ["P", "4a", 0.522, 0.522, 0.522], ["S", "12b", 0.011, 0.198, 0.4079]], "relaxed_in": "r²SCAN+rVV10", "starting_structure": "a guess, made by putting other elements into another crystal's structure, and relaxing or resizing it with learned potentials"}, "values": {"electron_mass_mₑ": 4.3, "electron_density_of_states_mass_mₑ": 7.4, "effective_density_of_conduction_states_at_300_K_per_cm3": 5e+20, "conduction_bottom_at": "near k = (0.47, 0.47, 0.4)", "distance_to_the_next_conduction_band_eV": 0.0, "hole_mass_mₑ": 13, "hole_density_of_states_mass_mₑ": 16, "effective_density_of_valence_states_at_300_K_per_cm3": 1.7e+21, "valence_top_at": "near k = (0.4, 0, 0)", "distance_to_the_next_valence_band_eV": 0.0}, "ground_state": {"method": "r²SCAN+rVV10", "program": "dft", "energy_above_hull_meV_per_atom": 15, "magnetic_order": "none"}, "notes_on_the_results": {"notes": ["Two bands meet at the conduction bottom, to within 5 meV."], "on_the_method": {"known_error": "We have no test on bands as narrow as its electrons' and holes', whose masses depend strongly on the functional, and whose real carriers often hop as small polarons."}}, "run_times": {"this_property": ["r²SCAN+rVV10 single point with band energies, 6 runs (28 atoms, 3×3×3 k-mesh): from 5 s (bands at 3 k-points) to 3.7 min (bands at 320 k-points) on 16 vCPUs, summing to 9.7 min.", "r²SCAN+rVV10 single point with band energies (28 atoms, 3×3×3 k-mesh, bands at 2 k-points): 17 s on 4 vCPUs (Intel Xeon).", "BoltzTraP2, band interpolation and Boltzmann transport (28 atoms, 8 bands, 221 irreducible k-points): 7 s on 4 vCPUs (AMD EPYC).", "Together these used 2.6 vCPU-hours."]}}